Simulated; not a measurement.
{"film": "amorphous In–Ga–Zn oxide (In:Ga:Zn = 2:3:1)", "defect": "an added N₂ molecule", "method": "Plane-wave PAW DFT in our DFT code, at the one k-point (¼, ¼, ¼) and at the film's own fixed lattice. r²SCAN found the structures, with the middle of a smooth cutoff at 330 eV in the searches and then at 540 eV. HSE06, DD-PBE0 and HISS are single points at those structures, at 510 eV. DD-PBE0 has 1/ε∞ = 0.282 of exact exchange, by the film's calculated ε∞, and HISS is a double range-separated hybrid. An even number of electrons was relaxed without spin, and then tested for a lower magnetic state in r²SCAN, but not in the hybrids. \"HSE06, relaxed\" is no single point, but has each structure converged again in HSE06. At each charge DFT relaxed starting structures about the site. Where a first round of those gave a form of the wanted sort, with an even number of electrons, a learned potential proposed more. The lowest form of that sort was taken, which needn't be the lowest in the cell. Where hops were searched, it then settled, step by step, into any lower minimum that it reaches with its charge kept, either over less than 0.2 eV or, if that minimum is no hop away, by a way no higher than its lowest hop. The film wasn't annealed about it. Only whole, neutral N₂ was searched. The first starts lay within about 3.5 Å of the chosen O, and were followed wherever they relaxed to. No dispersion correction was added, which would lower a molecule's energy in the film. Its turning and rattling are treated as harmonic vibrations, which is crude in a wide void. A hop moves the defect by over 1.5 Å, or changes which anions are bonded to each other. It keeps its charge all the way, and in r²SCAN has a barrier back of at least 0.15 eV. Ways on which the charge leaves for a band weren't aimed at, and don't count. A hop may only cross the void that it's in, and leaving that can take several times as much, so the lowest doesn't show how mobile it is. It starts beside its cell's widest void, so the barriers to leaving that are probably higher than those between narrower places. A hop's barrier is r²SCAN's highest saddle over the start, with no zero-point energy or correction for images. Where it has several, those within 0.1 eV of that one were tested too, and some lower ones, as where its prefactor is large. Its rate adds the waiting time over any of them that lengthens the wait by a quarter or more in some method. An untested one may still be the slowest. A rate is along that one way, and counts no time in any minimum but the start. A hop's end may fall further. A single hop may be undone, so these aren't the activation energies of diffusion. Rates are from harmonic transition-state theory with quantum modes and no thermal expansion, times Skodje and Truhlar's tunnelling factor for a parabolic barrier. A prefactor is one saddle's rate divided by exp(−barrier/kT), so it includes the zero-point energy, which the barrier leaves out. Every method's rate has r²SCAN's prefactor, in which any other mode within 15 cm⁻¹ of zero counts as 15. A hop is a site's lowest of its sort in r²SCAN, even where the defect would sooner ionise. A site has no value where none of that sort was converged, and may have none where its search suggests a lower one, so those that have one needn't be typical. Nor has it one in a method in which the hop is shallow, with a filled level at its start or a counted saddle over the conduction edge or within 0.3 eV of it. Of a site's hops that end with the same sort of bonds among anions, only the lowest counts, and none does where a lower way was left unjoined. Two sites that lead to one form and hop count once. Each quantity is over the sites that have it in all the methods shown, if there are at least four, and a method that lacks over a fifth of its sites isn't shown. Any groups are by the metals about the defect's anion at the start.", "film's_making": "The film is modelled by 8 cubic, periodic and stoichiometric cells of 174 atoms, with no surface and no hydrogen of their own. A learned potential cooled each from a melt, at 10 K/ps from 1,900 to 700 K, at no pressure. r²SCAN relaxed the cells to zero pressure, though a cube keeps a shear stress of about 1 GPa, and aged them: it put a vacancy (neutral, and +2) or a proton at each O, or a hydride beside each metal atom, relaxed, undid that and relaxed again, and kept any form that was over 0.04 eV lower with no O–O or metal–metal bond. A wider search can still find lower ones. A sputtered or ALD film isn't made so, and its structure may differ.", "known_errors": {"hops": "At 14 sites of seven such defects in two compositions, r²SCAN's search was repeated with about twice the starts and paths. Two, of F and Cl in an O's place, found lower starts and hadn't ended. Of the others' 14 lowest barriers, eight stayed within 0.05 eV, and six fell, by 3 to 23%, so a lower hop is often missed. Converged again in cells four times as large, in r²SCAN at the lower cutoff, 13 barriers moved by 0.06 eV (root mean square; 4% of their mean), and one of them by about 20%. Another, which moves 26 atoms, didn't converge there. At the same structures, 94 r²SCAN barriers, none of them O₂'s, differed in VASP by 0.05 eV (root mean square; 4% of their mean), and the oxide ion's by 9%. Against the RPA at the same structures, 131 barriers of F, Cl, N₂ and the oxide ion differed by 8% in r²SCAN, 4% in HSE06, 5% in DD-PBE0 and 14% in HISS (root mean squares, over their mean of 1.3 eV). These defects' prefactors weren't tested, and nor was the harmonic approximation."}, "lab_check": {"hops": "We know of no measured barrier or rate that is surely this defect's, so these values are unchecked."}, "density_g/cm³": 5.81, "sites": "8 in 8 cells, each an O that was chosen beside its cell's widest void", "sites_at_which_a_hop_was_found,_by_charge": {"0": 8}, "the barrier of the lowest hop found at charge 0 (N₂ moves to another place), in eV": {"sites": 7, "mean": {"r²SCAN": 2.06, "HSE06": 2.12, "DD-PBE0": 2.12, "HISS": 2.17, "HSE06, relaxed": 2.12}, "standard_deviation": {"r²SCAN": 0.69, "HSE06": 0.71, "DD-PBE0": 0.73, "HISS": 0.82, "HSE06, relaxed": 0.71}, "least": {"r²SCAN": 1.03, "HSE06": 1.2, "DD-PBE0": 1.18, "HISS": 1.14, "HSE06, relaxed": 1.2}, "most": {"r²SCAN": 3.04, "HSE06": 3.08, "DD-PBE0": 3.09, "HISS": 3.14, "HSE06, relaxed": 3.05}}, "log10 of the rate per second of the lowest hop found at charge 0 (N₂ moves to another place), at 100 °C": {"sites": 7, "mean": {"r²SCAN": -15.4, "HSE06": -16.2, "DD-PBE0": -16.2, "HISS": -16.8, "HSE06, relaxed": -16.2}, "standard_deviation": {"r²SCAN": 9.0, "HSE06": 9.2, "DD-PBE0": 9.5, "HISS": 10.6, "HSE06, relaxed": 9.1}}, "log10 of the rate per second of the lowest hop found at charge 0 (N₂ moves to another place), at 250 °C": {"sites": 7, "mean": {"r²SCAN": -7.4, "HSE06": -8.0, "DD-PBE0": -8.0, "HISS": -8.4, "HSE06, relaxed": -7.9}, "standard_deviation": {"r²SCAN": 6.3, "HSE06": 6.5, "DD-PBE0": 6.7, "HISS": 7.5, "HSE06, relaxed": 6.5}}, "log10 of the rate per second of the lowest hop found at charge 0 (N₂ moves to another place), at 400 °C": {"sites": 7, "mean": {"r²SCAN": -2.9, "HSE06": -3.4, "DD-PBE0": -3.4, "HISS": -3.7, "HSE06, relaxed": -3.4}, "standard_deviation": {"r²SCAN": 4.9, "HSE06": 5.0, "DD-PBE0": 5.2, "HISS": 5.8, "HSE06, relaxed": 5.0}}}